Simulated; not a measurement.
{"material": "R3m MoS₂(0001) on Pca2₁ Bi₂MoO₆(100)", "family": "junctions of semiconductors and insulators", "design": {"substrate": "Bi2MoO6", "film": "MoS2 R3m", "fit": 1}, "method": "One abrupt interface between two stoichiometric slabs in vacuum, at 0 K, with the film strained to the substrate. Indices are on the axes of each space group's standard setting. Each crystal was relaxed beforehand in r²SCAN+rVV10 in VASP. The learned potential PET-MAD ranked its faces and endings, and with D3 chose the arrangement, and but for magnetic metals and some other magnets set the film's thinning and inner displacements and each slab's far face, which DFT holds as they are. r²SCAN+rVV10 in our DFT code (PAW, 480 eV, dipole correction) relaxed up to 6 Å on each side of the interface, and the same atoms of each slab alone, for up to three pairs of endings. The values are those of the pair with the highest work of separation less the cost of its two cuts, which is the potential's less what the bare slabs gain in DFT. Band edges are those of the unstrained bulk crystals in HSE06, plus any spin–orbit shift from r²SCAN in VASP, lined up by the atoms' potentials in each slab's middle, and followed to the interface along any field there.", "check_against_measurements": {"summary": "The valence offsets were compared with published measurements on 103 pairs, whatever face was measured, and the conduction offsets on 40, many of them derived from measured gaps. They were 0.91 and 0.93 eV off (root mean square). Half of the valence offsets were within 0.38 eV, but 19 missed by over 1 eV, and the worst by 3.9 eV. Sorted afterwards, those with a face that is said to be made neutral by a partly filled plane, or with a warning of a field, did no better than predicting no change, and those with a gap of over 6 eV were about 1.2 eV off. The work and the dipole are unchecked. About a fifth of the library was added after this comparison: most of its magnets, ordered alloys and semimetals, every crystal of over 24 atoms, and those with Pr, Nd or a noble gas.", "properties": {"valence offset": {"bar": "missed, with a mean error in a change of 0.92 eV, against a bar of 0.35 and 1.76 for predicting no change", "least_change_taken_as_resolved": "0.95 eV"}, "conduction offset": {"bar": "missed, with a mean error in a change of 0.70 eV, against a bar of 0.35 and 1.42 for predicting no change", "least_change_taken_as_resolved": "0.95 eV"}}}, "known_limit": "Our DFT code often warns that a k-mesh, which is shifted off Γ, lacks the crystal's symmetry. For 107 bulk crystals with that warning, the HSE06 gaps were within 0.1 eV of VASP's. Its effect on the slabs is untested.", "warnings": ["Only those faces of Bi₂MoO₆ that have small cells were tried, so it may have one of lower energy.", "Nothing tests how far the two crystals would react in time, or whether this interface could be grown. Other faces, endings or oxygen contents can give very different values."], "caution": "Some of these results are doubtful; see the notes after them.", "substrate": {"formula": "Bi2MoO6", "space_group": "Pca2_1", "lattice_lengths_A": [5.474, 16.184, 5.473], "face": "(100)", "cells_in_the_ending": 1, "outer_planes_before_relaxing": "O₃, O at 0.6 Å, Bi₂O₂ at 1.4 Å, Bi₂Mo₂ at 1.7 Å (the cut goes through a plane of O₆, and leaves it partly filled, with O₃)", "on_the_relaxed_bare_face": "each element's outermost atom lies at a depth of 0.0 Å for O, 0.9 Å for Bi and 1.1 Å for Mo", "hse06_gap_eV": 3.05, "r2scan_rvv10_gap_without_spin_orbit_coupling_eV": 2.25, "spin_orbit_coupling_included": true, "bare_ionisation_energy_eV": 7.92, "bare_electron_affinity_eV": 4.87}, "film": {"formula": "MoS2", "space_group": "R3m", "lattice_lengths_A": [3.178, 3.178, 18.608], "face": "(0001)", "cells_in_the_ending": 1, "outer_planes_before_relaxing": "S, Mo at 1.6 Å", "on_the_relaxed_bare_face": "each element's outermost atom lies at a depth of 0.0 Å for S and 1.5 Å for Mo", "note": "The lattice lengths are the unstrained crystal's, and the bare levels the strained film's.", "hse06_gap_eV": 1.41, "r2scan_rvv10_gap_without_spin_orbit_coupling_eV": 1.02, "spin_orbit_coupling_included": true, "bare_ionisation_energy_eV": 5.77, "bare_electron_affinity_eV": 4.36}, "fit": "10 cells of MoS₂(0001) on 1 of Bi₂MoO₆(100), with [10-10] along [001], in 88.6 Å² and 246 atoms; the film is strained by +1.9% and −0.5% in the plane and +0.1% along its normal", "values": {"valence_offset_eV": 1.83, "conduction_offset_eV": 0.2, "work_of_separation_J_per_m2": 0.34, "shortest_distance_across_A": 2.91, "interface_dipole_eV": -0.32, "alignment": "staggered (type II), with the lower conduction edge in Bi₂MoO₆ and the higher valence edge in MoS₂"}, "standard_errors": {"work_of_separation_J_per_m2": 0.06, "valence_offset_eV": 0.37, "conduction_offset_eV": 0.37, "interface_dipole_eV": 0.17, "shortest_distance_across_A": 0.02}, "definitions": {"valence_offset_eV": "The film's valence edge less the substrate's.", "conduction_offset_eV": "The film's conduction edge less the substrate's.", "work_of_separation_J_per_m2": "The energy to part the interface into two relaxed slabs, with the film still strained.", "shortest_distance_across_A": "The shortest distance between an atom of the substrate and one of the film.", "interface_dipole_eV": "How far joining raises the film's levels against the substrate's, from where a common vacuum level puts them.", "standard_errors": "Rough allowances for tied endings, a field in a slab, charge in r²SCAN's bands or a semimetal's gap on the k-mesh. They aren't statistical, and leave out the method's own error."}, "search": ["the learned potential PET-MAD, with D3's dispersion, relaxed 48 placings of 3 pairs of endings, and has a work of separation of 0.38 J/m² for this one", "Bi₂MoO₆ ends, before relaxing and in one cell of its face, in O₃, O at 0.6 Å, Bi₂O₂ at 1.4 Å, Bi₂Mo₂ at 1.7 Å (the cut goes through a plane of O₆, and leaves it partly filled, with O₃)", "MoS₂ ends, before relaxing and in one cell of its face, in S, Mo at 1.6 Å"], "other_endings": ["in the same DFT with Bi₂MoO₆ ending in another arrangement of the same planes, which ranks 0.00 J/m² behind: valence offset +1.72 eV, conduction offset +0.09 eV, dipole −0.09 eV and work of separation 0.33 J/m², with a bare ionisation energy of 7.58 eV for Bi₂MoO₆ and S–O nearest across (its joined cell's furthest atom, of O, moved 0.87 Å)", "in the same DFT with Bi₂MoO₆ ending in O, BiO at 0.8 Å, BiMoO at 1.2 Å, O₅ at 2.4 Å (the cut goes through a plane of O₄, and leaves it partly filled, with O), which ranks 0.02 J/m² behind: valence offset +1.09 eV, conduction offset −0.55 eV, dipole +0.03 eV and work of separation 0.22 J/m², with a bare ionisation energy of 6.83 eV for Bi₂MoO₆ and S–O nearest across (its joined cell's furthest atom, of O, moved 0.66 Å)", "another pair of endings ties with the first, in this ranking or in the potential's alone, so its values could have come first"], "bonding": "shortest distance across 2.91 Å (S–O, the film's atom first); contacts within 1.17 times their covalent radii and 0.7 Å of both atoms' shortest: none", "structure": {"cell_A": [[5.473, 0.0, 0.0], [0.0, 16.184, 0.0], [0.0, 0.0, 57.6]], "symbols": "O O O O O O Bi Bi Mo Mo Bi Bi O O O O O O O O O O O O Bi Bi Mo Mo Bi Bi O O O O O O O O O O O O Bi Bi Mo Mo Bi Bi O O O O O O O O O O O O Bi Bi Mo Mo Bi Bi O O O O O O O O O O O O Bi Bi Mo Mo Bi Bi O O O O O O O O O O O O Bi Bi Mo Mo Bi Bi O O O O O O O O O O O O Bi Bi Mo Mo Bi Bi O O O O O O S Mo S S Mo S S Mo S S Mo S S Mo S S Mo S S Mo S S Mo S S Mo S S Mo S S Mo S S Mo S S Mo S S Mo S S Mo S S Mo S S Mo S S Mo S S Mo S S Mo S S Mo S S Mo S S Mo S S Mo S S Mo S S Mo S S Mo S S Mo S S Mo S S Mo S S Mo S S Mo S S Mo S S Mo S S Mo S S Mo S S Mo S S Mo S S Mo S S Mo S", "substrate_atoms": 126, "positions_from_the_learned_potential_A": [[1.62, 3.78, 7.26], [3.43, 8.18, 7.36], [3.71, 16.05, 7.46], [3.98, 12.14, 7.64], [0.82, 13.6, 7.94], [3.8, 5.36, 7.97], [2.83, 14.69, 8.79], [5.03, 7.14, 8.1], [2.66, 4.1, 8.57], [5.42, 12.18, 8.59], [2.8, 9.57, 8.87], [5.06, 1.06, 8.5], [0.51, 10.44, 8.52], [3.34, 2.44, 8.97], [1.56, 4.74, 9.8], [1.95, 12.26, 9.9], [1.49, 16.1, 9.79], [4.36, 8.05, 9.92], [1.63, 8.14, 10.01], [4.22, 16.12, 10.11], [4.72, 12.56, 10.22], [4.21, 4.49, 10.45], [0.53, 2.42, 10.82], [3.42, 10.36, 11.11], [2.56, 1.27, 11.18], [0.11, 9.26, 11.32], [2.84, 12.1, 11.4], [0.1, 4.11, 11.45], [2.72, 6.79, 11.45], [5.44, 14.88, 11.57], [0.62, 5.87, 11.87], [3.19, 13.9, 11.77], [1.51, 11.81, 12.52], [2.04, 3.73, 12.54], [1.53, 0.03, 12.68], [4.36, 8.11, 12.7], [1.61, 8.12, 12.81], [4.28, 0.02, 12.82], [4.77, 3.78, 13.01], [4.2, 11.85, 13.11], [0.51, 13.89, 13.77], [3.34, 5.83, 13.84], [2.75, 14.92, 14.03], [0.08, 6.83, 14.04], [2.84, 4.06, 14.09], [0.1, 12.13, 14.19], [2.81, 9.36, 14.23], [0.02, 1.27, 14.25], [0.6, 10.36, 14.44], [3.25, 2.29, 14.51], [1.47, 4.33, 15.17], [2.03, 12.4, 15.27], [1.55, 16.16, 15.46], [4.35, 8.06, 15.47], [1.61, 8.06, 15.55], [4.28, 16.16, 15.56], [4.77, 12.4, 15.75], [4.2, 4.33, 15.84], [0.51, 2.29, 16.5], [3.34, 10.36, 16.57], [2.75, 1.27, 16.76], [0.08, 9.36, 16.78], [2.84, 12.13, 16.83], [0.1, 4.06, 16.92], [2.81, 6.83, 16.97], [0.02, 14.92, 16.99], [0.6, 5.83, 17.18], [3.25, 13.89, 17.25], [1.47, 11.85, 17.91], [2.03, 3.78, 18.01], [1.55, 0.02, 18.19], [4.35, 8.12, 18.21], [1.61, 8.12, 18.28], [4.28, 0.02, 18.3], [4.77, 3.78, 18.48], [4.2, 11.85, 18.58], [0.51, 13.89, 19.24], [3.34, 5.83, 19.31], [2.75, 14.92, 19.5], [0.08, 6.83, 19.52], [2.84, 4.06, 19.57], [0.1, 12.13, 19.66], [2.81, 9.36, 19.71], [0.02, 1.27, 19.73], [0.6, 10.36, 19.92], [3.25, 2.29, 19.99], [1.47, 4.33, 20.65], [2.03, 12.4, 20.74], [1.53, 16.18, 20.89], [4.34, 8.02, 20.97], [1.62, 8.07, 21.05], [4.26, 16.16, 21.09], [4.77, 12.46, 21.22], [4.25, 4.37, 21.24], [0.47, 2.28, 22.0], [3.35, 10.31, 21.86], [2.69, 1.31, 22.16], [0.0, 9.37, 22.29], [2.86, 12.06, 22.29], [0.11, 4.09, 22.36], [2.86, 6.92, 22.43], [5.29, 14.9, 22.56], [0.68, 5.83, 22.66], [3.27, 13.76, 22.95], [1.54, 11.68, 23.35], [2.01, 3.63, 23.55], [1.49, 0.05, 23.62], [4.37, 8.05, 23.77], [1.62, 8.15, 23.81], [4.23, 0.05, 24.0], [4.7, 3.93, 23.86], [4.37, 11.42, 23.85], [0.59, 13.75, 24.8], [3.27, 5.73, 25.28], [2.38, 15.11, 25.21], [0.1, 6.64, 24.88], [2.7, 4.0, 25.19], [5.37, 12.1, 25.15], [2.33, 9.14, 25.61], [0.11, 1.49, 24.93], [0.99, 10.86, 25.86], [3.59, 2.6, 25.85], [1.25, 4.04, 26.13], [1.04, 0.17, 26.26], [0.79, 8.03, 26.36], [4.19, 12.43, 26.34], [2.14, 2.61, 50.34], [0.31, 2.6, 48.79], [2.14, 2.61, 47.24], [3.02, 0.99, 44.22], [1.19, 0.99, 42.67], [3.02, 0.99, 41.12], [1.2, 0.99, 38.01], [2.1, 2.6, 36.46], [1.2, 0.99, 34.91], [2.08, 2.61, 31.88], [0.26, 2.6, 30.33], [2.09, 2.59, 28.78], [2.14, 5.84, 50.34], [0.31, 5.84, 48.79], [2.14, 5.84, 47.24], [3.02, 4.22, 44.22], [1.19, 4.22, 42.67], [3.02, 4.22, 41.12], [1.2, 4.22, 38.01], [2.1, 5.84, 36.46], [1.2, 4.22, 34.91], [2.08, 5.83, 31.88], [0.25, 5.84, 30.33], [2.08, 5.85, 28.78], [4.88, 4.22, 50.34], [3.05, 4.22, 48.79], [4.88, 4.23, 47.24], [0.28, 2.6, 44.22], [3.93, 2.6, 42.67], [0.29, 2.61, 41.12], [3.93, 2.6, 38.01], [4.84, 4.22, 36.46], [3.94, 2.61, 34.91], [4.82, 4.22, 31.87], [2.99, 4.22, 30.32], [4.82, 4.22, 28.77], [2.14, 9.08, 50.34], [0.31, 9.08, 48.79], [2.14, 9.08, 47.24], [3.02, 7.46, 44.22], [1.19, 7.46, 42.67], [3.02, 7.46, 41.12], [1.2, 7.46, 38.01], [2.1, 9.08, 36.46], [1.2, 7.46, 34.91], [2.08, 9.07, 31.89], [0.24, 9.07, 30.35], [2.09, 9.09, 28.83], [4.88, 7.46, 50.34], [3.05, 7.46, 48.79], [4.88, 7.46, 47.24], [0.28, 5.84, 44.22], [3.93, 5.84, 42.67], [0.29, 5.84, 41.12], [3.93, 5.84, 38.01], [4.84, 7.46, 36.46], [3.94, 5.84, 34.91], [4.82, 7.45, 31.89], [2.99, 7.45, 30.35], [4.8, 7.46, 28.8], [2.14, 12.32, 50.34], [0.31, 12.32, 48.79], [2.14, 12.32, 47.24], [3.02, 10.7, 44.22], [1.19, 10.7, 42.67], [3.02, 10.7, 41.12], [1.2, 10.7, 38.01], [2.1, 12.32, 36.46], [1.2, 10.7, 34.91], [2.09, 12.31, 31.91], [0.26, 12.31, 30.36], [2.09, 12.32, 28.81], [4.88, 10.7, 50.34], [3.05, 10.7, 48.79], [4.88, 10.7, 47.24], [0.28, 9.08, 44.22], [3.93, 9.08, 42.67], [0.29, 9.08, 41.12], [3.93, 9.08, 38.01], [4.84, 10.7, 36.46], [3.94, 9.08, 34.91], [4.83, 10.69, 31.91], [3.0, 10.71, 30.36], [4.82, 10.69, 28.81], [2.14, 15.55, 50.34], [0.31, 15.55, 48.79], [2.14, 15.55, 47.24], [3.02, 13.93, 44.22], [1.19, 13.93, 42.67], [3.02, 13.93, 41.12], [1.2, 13.93, 38.01], [2.1, 15.55, 36.46], [1.2, 13.93, 34.91], [2.1, 15.56, 31.9], [0.26, 15.55, 30.35], [2.11, 15.53, 28.82], [4.88, 13.93, 50.34], [3.05, 13.93, 48.79], [4.88, 13.94, 47.24], [0.28, 12.31, 44.22], [3.93, 12.32, 42.67], [0.29, 12.32, 41.12], [3.93, 12.31, 38.01], [4.84, 13.93, 36.46], [3.94, 12.32, 34.91], [4.84, 13.94, 31.91], [3.01, 13.93, 30.37], [4.84, 13.95, 28.82], [4.88, 0.99, 50.34], [3.05, 0.99, 48.79], [4.88, 0.99, 47.24], [0.28, 15.55, 44.22], [3.93, 15.55, 42.67], [0.29, 15.55, 41.12], [3.93, 15.55, 38.01], [4.84, 0.99, 36.46], [3.94, 15.55, 34.91], [4.83, 1.0, 31.89], [3.0, 0.99, 30.35], [4.83, 0.98, 28.79]], "relaxed_positions_A": [[1.62, 3.78, 7.26], [3.43, 8.18, 7.36], [3.71, 16.05, 7.46], [3.98, 12.14, 7.64], [0.82, 13.6, 7.94], [3.8, 5.36, 7.97], [2.83, 14.69, 8.79], [5.03, 7.14, 8.1], [2.66, 4.1, 8.57], [5.42, 12.18, 8.59], [2.8, 9.57, 8.87], [5.06, 1.06, 8.5], [0.51, 10.44, 8.52], [3.34, 2.44, 8.97], [1.56, 4.74, 9.8], [1.95, 12.26, 9.9], [1.49, 16.1, 9.79], [4.36, 8.05, 9.92], [1.63, 8.14, 10.01], [4.22, 16.12, 10.11], [4.72, 12.56, 10.22], [4.21, 4.49, 10.45], [0.53, 2.42, 10.82], [3.42, 10.36, 11.11], [2.56, 1.27, 11.18], [0.11, 9.26, 11.32], [2.84, 12.1, 11.4], [0.1, 4.11, 11.45], [2.72, 6.79, 11.45], [5.44, 14.88, 11.57], [0.62, 5.87, 11.87], [3.19, 13.9, 11.77], [1.51, 11.81, 12.52], [2.04, 3.73, 12.54], [1.53, 0.03, 12.68], [4.36, 8.11, 12.7], [1.61, 8.12, 12.81], [4.28, 0.02, 12.82], [4.77, 3.78, 13.01], [4.2, 11.85, 13.11], [0.51, 13.89, 13.77], [3.34, 5.83, 13.84], [2.75, 14.92, 14.03], [0.08, 6.83, 14.04], [2.84, 4.06, 14.09], [0.1, 12.13, 14.19], [2.81, 9.36, 14.23], [0.02, 1.27, 14.25], [0.6, 10.36, 14.44], [3.25, 2.29, 14.51], [1.47, 4.33, 15.17], [2.03, 12.4, 15.27], [1.55, 16.16, 15.46], [4.35, 8.06, 15.47], [1.61, 8.06, 15.55], [4.28, 16.16, 15.56], [4.77, 12.4, 15.75], [4.2, 4.33, 15.84], [0.51, 2.29, 16.5], [3.34, 10.36, 16.57], [2.75, 1.27, 16.76], [0.08, 9.36, 16.78], [2.84, 12.13, 16.83], [0.1, 4.06, 16.92], [2.81, 6.83, 16.97], [0.02, 14.92, 16.99], [0.6, 5.83, 17.18], [3.25, 13.89, 17.25], [1.47, 11.85, 17.91], [2.03, 3.78, 18.01], [1.55, 0.02, 18.19], [4.35, 8.12, 18.21], [1.61, 8.12, 18.28], [4.28, 0.02, 18.3], [4.77, 3.78, 18.48], [4.2, 11.85, 18.58], [0.51, 13.89, 19.24], [3.34, 5.83, 19.31], [2.75, 14.92, 19.5], [0.08, 6.83, 19.52], [2.84, 4.06, 19.57], [0.1, 12.13, 19.66], [2.81, 9.36, 19.71], [0.02, 1.27, 19.73], [0.6, 10.36, 19.92], [3.25, 2.29, 19.99], [1.47, 4.33, 20.65], [2.03, 12.4, 20.74], [1.52, 16.17, 20.91], [4.34, 8.02, 20.96], [1.63, 8.07, 21.03], [4.25, 16.16, 21.07], [4.77, 12.45, 21.21], [4.22, 4.36, 21.24], [0.46, 2.29, 22.02], [3.35, 10.31, 21.87], [2.71, 1.28, 22.19], [-0.03, 9.38, 22.31], [2.85, 12.07, 22.3], [0.11, 4.1, 22.34], [2.83, 6.92, 22.42], [5.31, 14.92, 22.56], [0.66, 5.86, 22.59], [3.28, 13.76, 22.92], [1.5, 11.69, 23.33], [2.03, 3.73, 23.51], [1.49, 0.05, 23.64], [4.34, 8.07, 23.78], [1.61, 8.13, 23.81], [4.22, 0.1, 23.91], [4.73, 3.98, 23.87], [4.35, 11.45, 23.86], [0.64, 13.75, 24.83], [3.28, 5.72, 25.32], [2.3, 15.16, 25.31], [0.08, 6.64, 24.86], [2.7, 4.01, 25.16], [5.4, 12.08, 25.14], [2.34, 9.07, 25.64], [0.05, 1.54, 24.91], [1.02, 10.8, 25.81], [3.54, 2.51, 25.74], [1.26, 4.01, 26.1], [0.87, 0.17, 26.26], [0.76, 7.99, 26.35], [4.27, 12.38, 26.37], [2.14, 2.6, 50.42], [0.31, 2.6, 48.87], [2.14, 2.61, 47.33], [3.02, 0.98, 44.3], [1.19, 0.98, 42.75], [3.02, 0.99, 41.2], [1.2, 0.98, 38.09], [2.1, 2.6, 36.54], [1.2, 0.99, 34.99], [2.06, 2.61, 31.9], [0.24, 2.6, 30.34], [2.07, 2.59, 28.8], [2.14, 5.84, 50.42], [0.31, 5.84, 48.87], [2.14, 5.84, 47.33], [3.02, 4.22, 44.3], [1.19, 4.22, 42.75], [3.02, 4.22, 41.2], [1.2, 4.22, 38.09], [2.1, 5.84, 36.54], [1.2, 4.22, 34.99], [2.06, 5.83, 31.9], [0.23, 5.84, 30.34], [2.06, 5.85, 28.8], [4.88, 4.22, 50.42], [3.04, 4.22, 48.87], [4.88, 4.22, 47.33], [0.28, 2.6, 44.3], [3.92, 2.6, 42.75], [0.28, 2.6, 41.2], [3.93, 2.6, 38.09], [4.84, 4.22, 36.54], [3.93, 2.6, 34.99], [4.8, 4.22, 31.89], [2.97, 4.22, 30.34], [4.8, 4.22, 28.79], [2.14, 9.08, 50.42], [0.31, 9.08, 48.87], [2.14, 9.08, 47.33], [3.02, 7.46, 44.3], [1.19, 7.46, 42.75], [3.02, 7.46, 41.2], [1.2, 7.46, 38.09], [2.1, 9.08, 36.54], [1.2, 7.46, 34.99], [2.06, 9.08, 31.91], [0.23, 9.07, 30.37], [2.07, 9.09, 28.84], [4.88, 7.46, 50.42], [3.04, 7.46, 48.87], [4.88, 7.46, 47.33], [0.28, 5.84, 44.3], [3.92, 5.84, 42.75], [0.28, 5.84, 41.2], [3.93, 5.84, 38.09], [4.84, 7.46, 36.54], [3.93, 5.84, 34.99], [4.8, 7.45, 31.91], [2.96, 7.45, 30.37], [4.78, 7.46, 28.82], [2.14, 12.31, 50.42], [0.31, 12.31, 48.87], [2.14, 12.32, 47.33], [3.02, 10.69, 44.3], [1.19, 10.69, 42.75], [3.02, 10.7, 41.2], [1.2, 10.69, 38.09], [2.1, 12.31, 36.54], [1.2, 10.7, 34.99], [2.07, 12.32, 31.93], [0.24, 12.32, 30.37], [2.07, 12.33, 28.82], [4.88, 10.7, 50.42], [3.04, 10.69, 48.87], [4.88, 10.7, 47.33], [0.28, 9.08, 44.3], [3.92, 9.08, 42.75], [0.28, 9.08, 41.2], [3.93, 9.08, 38.09], [4.84, 10.69, 36.54], [3.93, 9.08, 34.99], [4.81, 10.69, 31.92], [2.98, 10.71, 30.38], [4.81, 10.69, 28.83], [2.14, 15.55, 50.42], [0.31, 15.55, 48.87], [2.14, 15.55, 47.33], [3.02, 13.93, 44.3], [1.19, 13.93, 42.75], [3.02, 13.93, 41.2], [1.2, 13.93, 38.09], [2.1, 15.55, 36.54], [1.2, 13.93, 34.99], [2.08, 15.56, 31.92], [0.25, 15.56, 30.37], [2.09, 15.53, 28.84], [4.88, 13.93, 50.42], [3.04, 13.93, 48.87], [4.88, 13.93, 47.33], [0.28, 12.31, 44.3], [3.92, 12.31, 42.75], [0.28, 12.31, 41.2], [3.93, 12.31, 38.09], [4.84, 13.93, 36.54], [3.93, 12.31, 34.99], [4.82, 13.94, 31.92], [2.99, 13.93, 30.38], [4.82, 13.95, 28.83], [4.88, 0.98, 50.42], [3.04, 0.98, 48.87], [4.88, 0.99, 47.33], [0.28, 15.55, 44.3], [3.92, 15.55, 42.75], [0.28, 15.55, 41.2], [3.93, 15.55, 38.09], [4.84, 0.98, 36.54], [3.93, 15.55, 34.99], [4.81, 1.0, 31.91], [2.98, 0.99, 30.37], [4.8, 0.98, 28.81]], "largest_force_eV_per_A": 0.04}, "notes_on_the_results": {"warnings": ["Bi₂MoO₆'s bare levels, and so the dipole, are those of its partly filled plane, and may be far from a real surface's. So may the line-up, where the crystals hardly bond.", "Alone, the slab of Bi₂MoO₆ has rearranged, moving an atom of O by 1.6 Å. Its bare levels are that slab's, and the work is measured against it."]}, "run_times": ["structure search with the learned potential PET-MAD and D3 (246 atoms): 924 s on 16 vCPUs (AMD EPYC).", "r²SCAN+rVV10 potentials and edges of a bulk crystal in our DFT code, 2 runs (3 to 36 atoms): 9 to 11 s each on 16 vCPUs (AMD EPYC).", "HSE06 band edges of a bulk crystal in our DFT code (36 atoms): 47 s on 60 vCPUs (AMD EPYC).", "HSE06 band edges of a bulk crystal in our DFT code (3 atoms): 17 s on 16 vCPUs (AMD EPYC).", "r²SCAN+rVV10 relaxation of a slab in our DFT code, 3 runs (246 atoms): 700 to 1,556 s each on 60 vCPUs (Intel Xeon).", "r²SCAN+rVV10 single point of a slab in our DFT code, 3 runs (246 atoms): 323 to 443 s each on 60 vCPUs (Intel Xeon).", "r²SCAN+rVV10 relaxation of a slab in our DFT code, 4 runs (120 to 126 atoms): 152 to 323 s each on 16 vCPUs (AMD EPYC, Intel Xeon).", "r²SCAN+rVV10 single point of a slab in our DFT code, 4 runs (120 to 126 atoms): 63 to 167 s each on 16 vCPUs (Intel Xeon)."]}